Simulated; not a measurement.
{"series": "Adsorption of the hydrides of Si, P, S and Cl on β-Si₃N₄(0001) with 6.0 OH and 6.0 NH per nm²", "what_changes": "the element", "about": "These values are gathered from the members' own records, and the series may have further members that aren't given here. A pair of members is compared in the methods that have both. The methods disagree on it if two put it in opposite orders, each by more than any stated margin, and it's otherwise too close to tell if one is within that margin. Signs are counted likewise. A percentage is null where the mean size is within the margin. Agreement between methods doesn't show that they're right.", "quantities": [{"quantity": "adsorption energy, in eV", "methods_and_checks": ["Plane-wave PAW DFT, with one adsorbate in a periodic slab's cell. A learned potential proposed the poses, r²SCAN+rVV10 relaxed the best, and the other functionals took its lowest structure, which they relaxed again on metals and left as it was elsewhere, so another form may be lower in them. Each value is for the lowest structure found in which the adsorbate stays whole, counted from the clean slab and the free adsorbate, and is negative for binding. A member that reacted in every start, or in effect in its lowest structure, is missing. Reactions weren't searched for and no barrier was calculated, so a member with no remark on a lower product may be only metastable too. Members can also differ in their cell, as each one's coverage shows, and unlike surfaces in their slab's thickness and in how fully they're ended."], "members": [{"member": "SiH4", "note": "0.7 per nm²; no bond to the surface; counted from a metastable form of the clean slab; its class is unchecked against measurements", "r²SCAN+rVV10": -0.28, "rev-vdW-DF2": -0.23, "RPBE-D3": -0.26, "HSE06-D3": -0.33, "ωB97M-V": -0.32}, {"member": "PH3", "note": "0.7 per nm²; no bond to the surface; counted from a metastable form of the clean slab; its class is unchecked against measurements", "r²SCAN+rVV10": -0.33, "rev-vdW-DF2": -0.28, "RPBE-D3": -0.28, "HSE06-D3": -0.38, "ωB97M-V": -0.35}, {"member": "H2S", "note": "0.7 per nm²; hydrogen-bonded; counted from a metastable form of the clean slab; its class is unchecked against measurements", "r²SCAN+rVV10": -0.33, "rev-vdW-DF2": -0.3, "RPBE-D3": -0.32, "HSE06-D3": -0.37, "ωB97M-V": -0.32}, {"member": "HCl", "note": "0.7 per nm²; hydrogen-bonded; counted from a metastable form of the clean slab; its class is unchecked against measurements", "r²SCAN+rVV10": -0.36, "rev-vdW-DF2": -0.33, "RPBE-D3": -0.29, "HSE06-D3": -0.36, "ωB97M-V": -0.28}], "agreement": {"margin": 0.05, "all methods": {"on_each_member's_sign": {"agree": 4, "disagree": 0}, "on_each_pair's_order": {"agree": 0, "disagree": 0, "too_close_to_tell": 6}}, "rev-vdW-DF2 against r²SCAN+rVV10": {"on_each_member's_sign": {"agree": 4, "disagree": 0}, "on_each_pair's_order": {"agree": 1, "disagree": 0, "too_close_to_tell": 5}, "mean_difference": 0.04, "mean_absolute_difference_as_percent_of_the_mean_size": 12.3, "mean_absolute_difference_in_changes_between_members_as_percent_of_their_mean_size": null}, "RPBE-D3 against r²SCAN+rVV10": {"on_each_member's_sign": {"agree": 4, "disagree": 0}, "on_each_pair's_order": {"agree": 0, "disagree": 0, "too_close_to_tell": 6}, "mean_difference": 0.0375, "mean_absolute_difference_as_percent_of_the_mean_size": 11.5, "mean_absolute_difference_in_changes_between_members_as_percent_of_their_mean_size": null}, "HSE06-D3 against r²SCAN+rVV10": {"on_each_member's_sign": {"agree": 4, "disagree": 0}, "on_each_pair's_order": {"agree": 0, "disagree": 0, "too_close_to_tell": 6}, "mean_difference": -0.035, "mean_absolute_difference_as_percent_of_the_mean_size": 10.8, "mean_absolute_difference_in_changes_between_members_as_percent_of_their_mean_size": null}, "ωB97M-V against r²SCAN+rVV10": {"on_each_member's_sign": {"agree": 4, "disagree": 0}, "on_each_pair's_order": {"agree": 0, "disagree": 0, "too_close_to_tell": 6}, "mean_difference": 0.0075, "mean_absolute_difference_as_percent_of_the_mean_size": 11.5, "mean_absolute_difference_in_changes_between_members_as_percent_of_their_mean_size": null}}}]}